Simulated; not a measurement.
{"formula": "CaSb2F12", "space_group": "C2", "property": "Bader charges", "method": {"name": "r²SCAN+rVV10, with Bader's analysis of the density", "program": "our DFT code", "known_error": "In our tests on over 100 crystals, our DFT code's and VASP's mean charges of an element differed by 0.01 e in the median, and by about 0.3 e at most, in perchlorates, where our DFT code's match a calculation with all the electrons."}, "notes": ["Sites are numbered by element in the order of the structure's list, and are given only where an element's atoms differ by 0.05 e or more.", "A Bader charge is not an oxidation state: in a salt it's usually smaller, and in an alloy it also counts how the atoms share the space.", "Our own script averages the atoms' charges, and gives any maximum of the density on a bond between two like atoms of a non-metal or metalloid to those atoms.", "The values leave out spin–orbit coupling.", "The remaining notes are on the crystal's structure and ground state.", "The gap of a halide in r²SCAN+rVV10 is typically 25 to 35% too narrow, by our tests."], "caution": "The crystal's structure or ground state is in some doubt; see the notes after the results.", "structure": {"cell": {"a": 5.096, "b": 8.771, "c": 9.594, "beta": 100.69}, "sites": [["Ca", "2a", 0, 0, 0], ["Sb", "4c", 0.0962, 0.6661, 0.2765], ["F", "4c", 0.0956, 0.5188, 0.8573], ["F", "4c", 0.0995, 0.8121, 0.8574], ["F", "4c", 0.1589, 0.1678, 0.8576], ["F", "4c", 0.1881, 0.6643, 0.6269], ["F", "4c", 0.21, 0.0076, 0.6267], ["F", "4c", 0.2154, 0.3262, 0.6263]], "relaxed_in": "r²SCAN+rVV10", "starting_structure": "a guess, made by putting other elements into another crystal's structure, and relaxing or resizing it with learned potentials"}, "values": {"mean_charges_e": {"Ca": 1.73, "Sb": 3.4, "F": -0.71}, "charges_of_unlike_sites_e": {"F1": -0.75, "F2": -0.75, "F3": -0.75, "F4": -0.68, "F5": -0.67, "F6": -0.67}, "mean_basin_volumes_Å3": {"Ca": 12.0, "Sb": 8.3, "F": 15.1}}, "ground_state": {"method": "r²SCAN+rVV10", "program": "our DFT code", "energy_above_hull_meV_per_atom": 7, "magnetic_order": "none"}, "notes_on_the_results": {"notes": ["The remaining notes are on the crystal's structure and ground state.", "The crystal's relaxation began in space group P1 with 15 atoms in the primitive cell, and ended within 0.03 Å of the higher symmetry of space group C2.", "The crystal lies 7 meV per atom above another structure of this formula, one built by analogy with a form of MnSb₂F₁₂, in space group P-1."]}, "run_times": {"this_property": ["Our DFT code, r²SCAN+rVV10 single point with Bader charges (15 atoms, 224 k-points): 22 s on 16 vCPUs (AMD EPYC)."]}}